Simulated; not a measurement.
{"reaction": "Co(tmeda)Cl2 + AlI3 → Co(tmeda)ClI + AlClI2", "what": "Exchange of ligands in the gas: Cl on Co changes places with I on the Al of AlI3.", "abbreviations": {"tmeda": "tetramethylethylenediamine, C6H16N2"}, "about": "One reaction of two uncharged molecules in the gas. The first is a precursor for atomic layer or chemical vapour deposition, a fragment of one or the product of its earlier exchanges, and the other a co-reactant, etchant, by-product or radical that it may meet. Such reactions run where doses overlap, and are only analogues of those on a surface. The reaction was listed by rule, so the same pair may react faster in another way, and its molecules may never have been made. Each is taken as a monomer, though some, such as BH3 and many of Al's, dimerise. Formulas show which atoms are joined, and no multiple bonds.", "method": {"program": "PySCF 2.15.1, in Gaussian basis sets with density fitting. Elements beyond Kr have scalar-relativistic core potentials, and lighter ones no relativity.", "search": "The learned potential OrbMol-v2 searched each molecule's shapes, conformers and spins. It sought the path from random guesses with the bonds half made, and by drawing the free molecules together, and followed each saddle down on both sides. Isomers of one complex are taken to interconvert freely.", "structures": "The lowest few forms of each molecule and the lowest path's saddles were relaxed in ωB97X-D3(BJ), in def2-TZVP with def2-SVP on C and H. So were that path's intermediates, and the reactants' complex and the deepest one where the potential binds them by over 34 kJ/mol, in one whole spin. That functional also gave the harmonic vibrations (by finite differences), the dipoles, the Mayer bond orders and the Hirshfeld charges, whose free atoms are spherical, spin-restricted Hartree–Fock ones.", "energies": "Single points on those structures in def2-TZVPD, with no counterpoise correction. ωB97M-V is the main method, and each molecule has the spin that is lowest in it. Open shells are unrestricted, and so is a singlet saddle, pair's complex or molecule with a partly filled d shell, where ωB97X-D3(BJ) finds that lower. Those states were tested for stability only in that functional, from which the others start. The d⁰ molecules of Cr, Ru and Os were tested too, unless a doubt says otherwise, but are taken as open shells only where all four functionals prefer that by 8 kJ/mol or more, since exact exchange favours it. Other singlet molecules are restricted and untested. r²SCAN has no exact exchange, and usually puts barriers too low. Spin–orbit coupling is left out, but for the levels of free O, OH and halogen atoms, which are from separate first-order PBE0 runs in our DFT code.", "thermal_terms": "Ideal gases at 1 bar, of rigid rotors with unscaled harmonic vibrations, each in one conformer. The entropy of modes under about 100 cm⁻¹ is damped by Grimme's formula. All the methods share these terms.", "rates": "Transition-state theory from the free reactants over each saddle, with Eckart's tunnelling. That is in series with their meeting, as hard spheres 5 Å across, and with the products' parting, by detailed balance with such a meeting (or for a single product, with its falling apart at kT/h). They're forward rates, in the limit of high pressure, with any complex in a steady state. An error of 10 kJ/mol changes one eightfold at 300 °C. The shared entropies' error can be tenfold too, and isn't in the spread."}, "known_errors": ["Against measurements on small molecules, ωB97M-V missed three of our five marks. Its reaction enthalpies are off by 7 kJ/mol on average (8%) in 27 cases with no transition metal, which passed, and by 20 (24%) in 14 with one, which missed. Its 16 rates of abstraction are off threefold on average, which passed. Its 12 other rates are off twentyfold, and their changes between like cases by 106%, which missed. The worst are its only two of transition metals: Ti(NMe2)4 with NH3 is ten million times too slow, for no known reason, and Fe(CO)4 with H2, which changes spin, 20,000 times too fast. Its 20 activation energies are off by 7 kJ/mol (42%), which missed. In that order CCSD(T), which lacks that Ti case, is off by 6%, 16%, elevenfold, eightfold and 21%. Four more cases have no calculated rate. Nearly all the rates are of silanes and germanes, and none is of Mo, W, Ru, Rh or Ir, nor of an exchange between centres, a silylation, an addition to an oxo or a transfer of O.", "In 47 random cases with a rate, most of them small, a separate search from other random starts gave one over ten times higher in 1 (2%), by 300,000 times, and over ten times lower in 2.", "DFT refines only the potential's lowest saddle for a stage, unless that fails. "], "molecules": {"Co(tmeda)Cl2": {"spin": "quartet", "reacting_bonds": ["Co–Cl 2.21 Å, order 0.85"], "charges_e": ["Co +0.26"], "dipole_D": 8.75, "symmetry_number": 2}, "AlI3": {"spin": "singlet", "reacting_bonds": ["Al–I 2.43 Å, order 1.29"], "charges_e": ["Al +0.35"], "dipole_D": 0.01, "symmetry_number": 6}, "Co(tmeda)ClI": {"spin": "quartet", "reacting_bonds": ["Co–I 2.53 Å, order 0.91"], "charges_e": ["Co +0.23"], "dipole_D": 9.3, "symmetry_number": 1}, "AlClI2": {"spin": "singlet", "reacting_bonds": ["Al–Cl 2.07 Å, order 1.26"], "charges_e": ["Al +0.41"], "dipole_D": 0.55, "symmetry_number": 2}}, "reaction_enthalpy_at_298_K_kJ_mol": {"ωB97M-V": -26.5, "PW6B95-D3(BJ)": -23.8, "PBE0-D3(BJ)": -23.7, "r²SCAN-D4": -26.5, "range": "2.8 kJ/mol, 11% of their mean size", "signs": "agree"}, "of_which_zero_point_kJ_mol": 0.7, "reaction_entropy_at_298_K_J_mol_K": 12.3, "ωB97M-V_reaction_free_energy_at_1_bar_kJ_mol": {"100 °C": -31.1, "200 °C": -32.3, "300 °C": -33.6, "400 °C": -34.8}, "paths": [{"whole_spin": "quartet", "tries": 80, "path": "The lowest found. A lower one may exist.", "stages": [{"no_barrier": "On the potential the free reactants can fall together into the products' complex with no barrier. ωB97X-D3(BJ) single points at 26 places on that approach, from +4 to -159 kJ/mol over those molecules in their lowest spins, show none over 4 kJ/mol, though one between two of them wouldn't show, and that functional and basis tend to bind more than ωB97M-V does."}], "lowest_complexes_found": [{"what": "the products' complex", "enthalpy_over_the_free_reactants_at_298_K_kJ_mol": {"ωB97M-V": -160.0, "PW6B95-D3(BJ)": -160.9, "PBE0-D3(BJ)": -155.2, "r²SCAN-D4": -148.2, "range": "12.7 kJ/mol, 8% of their mean size", "signs": "agree"}, "entropy_at_298_K_J_mol_K": -193.1, "parting": ["Co–Cl 2.51 Å, order 0.36", "Al–I 5.07 Å, order 0.00"], "forming": ["Co–I 2.55 Å, order 0.96", "Al–Cl 2.19 Å, order 0.86"], "other_bonds_between_the_two": ["Cl–Al 2.19 Å, order 0.85"], "charge_on_the_first_reactants_atoms_e": 0.41, "spin_on_them": 2.87}]}], "rates": {"no_saddle": "The methods enter only by the reaction's free energy, so their agreement says nothing of the rate's error.", "°C": [100, 200, 300, 400], "log10_rate_constant_cm3_per_molecule_and_s": {"hard spheres": [-9.7, -9.7, -9.7, -9.6]}, "ωB97M-V_log10_chance_per_collision": [0.0, 0.0, 0.0, 0.0], "ωB97M-V_limited_at_300_°C_by": "the reactants' meeting, so this is only a ceiling, and the need to line up can make the real rate far lower"}, "run_times": ["search over shapes, conformers and spins, with the learned potential OrbMol-v2, 2 runs (27 atoms): 89 to 114 s each on 16 vCPUs (AMD EPYC).", "ωB97X-D3(BJ) relaxations and vibrations, and single points in four functionals, in PySCF, 2 runs (27 atoms): 8,976 to 9,839 s each on 16 vCPUs (AMD EPYC).", "search over shapes, conformers and spins, with the learned potential OrbMol-v2, 2 runs (4 atoms): 13 to 14 s each on 4 vCPUs (AMD EPYC).", "ωB97X-D3(BJ) relaxations and vibrations, and single points in four functionals, in PySCF, 2 runs (4 atoms): 91 to 127 s each on 8 vCPUs (AMD EPYC).", "search for a reaction's path, with the learned potential OrbMol-v2 (31 atoms): 990 s on 16 vCPUs (Intel Xeon).", "ωB97X-D3(BJ) single points along a path, in PySCF (31 atoms): 15,444 s on 32 vCPUs (AMD EPYC).", "ωB97X-D3(BJ) relaxation of a complex, its vibrations, and single points in four functionals, in PySCF, 2 runs (31 atoms): 23,550 to 25,865 s each on 32 vCPUs (AMD EPYC)."]}